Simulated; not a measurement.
{"material": "Pnma InSbS₃(001) on P-3m1 Tm₂O₂S(01-11)", "family": "junctions of semiconductors and insulators", "design": {"substrate": "Tm2O2S", "film": "InSbS3", "fit": 1}, "method": "One abrupt interface between two stoichiometric slabs in vacuum, at 0 K, with the film strained to the substrate. Indices are on the axes of each space group's standard setting. Each crystal was relaxed beforehand in r²SCAN+rVV10 in VASP. The learned potential PET-MAD ranked its faces and endings, and with D3 chose the arrangement, and but for magnetic metals and some other magnets set the film's thinning and inner displacements and each slab's far face, which DFT holds as they are. r²SCAN+rVV10 in our DFT code (PAW, 480 eV, dipole correction) relaxed up to 6 Å on each side of the interface, and the same atoms of each slab alone, for up to three pairs of endings. The values are those of the pair with the highest work of separation less the cost of its two cuts, which is the potential's less what the bare slabs gain in DFT. Band edges are those of the unstrained bulk crystals in HSE06, plus any spin–orbit shift from r²SCAN in VASP, lined up by the atoms' potentials in each slab's middle, and followed to the interface along any field there.", "check_against_measurements": {"summary": "The valence offsets were compared with published measurements on 103 pairs, whatever face was measured, and the conduction offsets on 40, many of them derived from measured gaps. They were 0.91 and 0.93 eV off (root mean square). Half of the valence offsets were within 0.38 eV, but 19 missed by over 1 eV, and the worst by 3.9 eV. Sorted afterwards, those with a face that is said to be made neutral by a partly filled plane, or with a warning of a field, did no better than predicting no change, and those with a gap of over 6 eV were about 1.2 eV off. The work and the dipole are unchecked. About a fifth of the library was added after this comparison: most of its magnets, ordered alloys and semimetals, every crystal of over 24 atoms, and those with Pr, Nd or a noble gas.", "properties": {"valence offset": {"bar": "missed, with a mean error in a change of 0.92 eV, against a bar of 0.35 and 1.76 for predicting no change", "least_change_taken_as_resolved": "0.95 eV"}, "conduction offset": {"bar": "missed, with a mean error in a change of 0.70 eV, against a bar of 0.35 and 1.42 for predicting no change", "least_change_taken_as_resolved": "0.95 eV"}}}, "known_limit": "Where our DFT code holds a lanthanide's 4f shell in the core, it uses pslibrary's PAW files with an added f projector. That projector was set by agreement with VASP, so a repeat in VASP isn't wholly independent.", "warnings": ["The 4f electrons of Tm are held in the core, as for a trivalent atom, by pslibrary's PAW files with an added f projector that was set by agreement with VASP.", "Nothing tests how far the two crystals would react in time, or whether this interface could be grown. Other faces, endings or oxygen contents can give very different values."], "substrate": {"formula": "Tm2O2S", "space_group": "P-3m1", "lattice_lengths_A": [3.705, 3.705, 6.474], "face": "(01-11)", "cells_in_the_ending": 1, "outer_planes_before_relaxing": "O, Tm₂S at 0.9 Å, O at 1.7 Å, O at 2.9 Å", "on_the_relaxed_bare_face": "each element's outermost atom lies at a depth of 0.0 Å for O, 0.6 Å for S and 0.6 Å for Tm", "hse06_gap_eV": 4.13, "r2scan_rvv10_gap_without_spin_orbit_coupling_eV": 3.45, "spin_orbit_coupling_included": true, "bare_ionisation_energy_eV": 6.07, "bare_electron_affinity_eV": 1.94}, "film": {"formula": "InSbS3", "space_group": "Pnma", "lattice_lengths_A": [9.315, 3.827, 13.332], "face": "(001)", "cells_in_the_ending": 1, "outer_planes_before_relaxing": "S, Sb at 0.8 Å, S at 1.2 Å, In at 2.2 Å", "on_the_relaxed_bare_face": "each element's outermost atom lies at a depth of 0.0 Å for S, 0.9 Å for Sb and 1.9 Å for In", "note": "The lattice lengths are the unstrained crystal's, and the bare levels the strained film's.", "hse06_gap_eV": 2.15, "r2scan_rvv10_gap_without_spin_orbit_coupling_eV": 1.7, "spin_orbit_coupling_included": true, "bare_ionisation_energy_eV": 6.53, "bare_electron_affinity_eV": 4.38}, "fit": "3 cells of InSbS₃(001) on 4 of Tm₂O₂S(01-11), with [100] along [10-1-1], in 107.1 Å² and 230 atoms; the film is strained by +2.4% and −2.2% in the plane and +0.3% along its normal", "values": {"valence_offset_eV": 0.01, "conduction_offset_eV": -1.97, "work_of_separation_J_per_m2": 0.39, "shortest_distance_across_A": 2.18, "interface_dipole_eV": 0.47, "alignment": "between types I and II, as the two valence edges are nearly level"}, "standard_errors": {}, "definitions": {"valence_offset_eV": "The film's valence edge less the substrate's.", "conduction_offset_eV": "The film's conduction edge less the substrate's.", "work_of_separation_J_per_m2": "The energy to part the interface into two relaxed slabs, with the film still strained.", "shortest_distance_across_A": "The shortest distance between an atom of the substrate and one of the film.", "interface_dipole_eV": "How far joining raises the film's levels against the substrate's, from where a common vacuum level puts them."}, "search": ["the learned potential PET-MAD, with D3's dispersion, relaxed 32 placings, and has a work of separation of 0.44 J/m² for this one", "Tm₂O₂S ends, before relaxing and in one cell of its face, in O, Tm₂S at 0.9 Å, O at 1.7 Å, O at 2.9 Å", "InSbS₃ ends, before relaxing and in one cell of its face, in S, Sb at 0.8 Å, S at 1.2 Å, In at 2.2 Å", "the potential has no spin, and was given Y in place of Tm"], "other_endings": [], "bonding": "shortest distance across 2.18 Å (Sb–O, the film's atom first); contacts within 1.17 times their covalent radii and 0.7 Å of both atoms' shortest: Sb–O 0.9 per nm² at 2.18 Å, S–Tm 2.8 per nm² at 2.93–2.96 Å", "structure": {"cell_A": [[5.558, 7.226, 0.0], [-9.264, 7.226, 0.0], [0.0, 0.0, 53.76]], "symbols": "O Tm S Tm O O Tm S Tm O O Tm S Tm O O Tm S Tm O O Tm S Tm O O Tm S Tm O O Tm S Tm O O Tm S Tm O O Tm S Tm O O Tm S Tm O O Tm S Tm O O Tm S Tm O O Tm S Tm O O Tm S Tm O O Tm S Tm O O Tm S Tm O O Tm S Tm O O Tm S Tm O O Tm S Tm O O Tm S Tm O O Tm S Tm O O Tm S Tm O O Tm S Tm O O Tm S Tm O O Tm S Tm O O Tm S Tm O O Tm S Tm O O Tm S Tm O S Sb S In S S In S Sb S S Sb S In S S In S Sb S S Sb S In S S In S Sb S S Sb S In S S In S Sb S S Sb S In S S In S Sb S S Sb S In S S In S Sb S S Sb S In S S In S Sb S S Sb S In S S In S Sb S S Sb S In S S In S Sb S", "substrate_atoms": 140, "positions_from_the_learned_potential_A": [[-3.71, 11.79, 6.99], [-1.85, 10.77, 7.63], [-3.7, 8.55, 7.61], [-3.71, 13.71, 8.02], [-1.85, 12.74, 8.77], [-1.85, 10.24, 9.83], [-3.71, 9.24, 10.57], [-3.71, 14.37, 10.77], [-1.85, 12.25, 10.93], [-3.7, 11.24, 11.64], [-3.71, 8.8, 12.86], [-1.85, 7.82, 13.57], [-1.85, 12.93, 13.71], [-3.71, 10.81, 13.86], [-1.85, 9.83, 14.56], [-1.85, 7.38, 15.74], [-7.41, 6.4, 16.44], [-3.71, 11.5, 16.59], [-1.85, 9.38, 16.73], [-3.71, 8.4, 17.44], [-7.41, 5.95, 18.61], [-3.71, 12.2, 19.32], [-1.85, 10.08, 19.46], [-3.71, 7.96, 19.61], [-3.71, 14.2, 20.31], [-3.68, 11.75, 21.54], [-1.83, 10.75, 22.28], [-3.69, 8.64, 22.43], [-3.7, 13.76, 22.59], [-1.84, 12.76, 23.35], [-1.77, 10.28, 24.48], [-3.71, 9.32, 25.14], [-5.55, 7.21, 25.56], [-1.87, 12.27, 25.54], [-3.77, 11.33, 25.91], [-5.56, 4.56, 6.99], [-3.71, 3.55, 7.63], [0.0, 8.55, 7.61], [-5.56, 6.49, 8.02], [-3.71, 5.51, 8.77], [-3.7, 3.02, 9.83], [0.0, 9.24, 10.57], [-5.56, 7.15, 10.77], [-3.7, 5.02, 10.93], [0.0, 11.24, 11.64], [-0.0, 8.8, 12.86], [1.85, 7.82, 13.57], [-3.71, 5.7, 13.71], [-0.0, 10.81, 13.86], [1.85, 9.83, 14.56], [1.85, 7.38, 15.74], [-3.71, 6.4, 16.44], [-0.0, 11.5, 16.59], [1.85, 9.38, 16.73], [0.0, 8.4, 17.44], [-3.71, 5.95, 18.61], [-5.56, 4.97, 19.32], [1.85, 10.08, 19.46], [-0.0, 7.96, 19.61], [-5.56, 6.98, 20.31], [-5.56, 4.54, 21.54], [-3.71, 3.53, 22.26], [-0.0, 8.63, 22.41], [-5.56, 6.55, 22.6], [-3.7, 5.54, 23.34], [-3.75, 3.06, 24.44], [0.02, 9.25, 25.26], [-1.85, 7.21, 25.49], [-3.65, 5.07, 25.53], [0.09, 11.28, 26.38], [1.85, 4.56, 6.99], [-5.56, 10.77, 7.63], [-7.41, 8.55, 7.61], [1.85, 6.49, 8.02], [3.71, 5.51, 8.77], [-5.56, 10.24, 9.83], [-7.41, 9.24, 10.57], [1.85, 7.15, 10.77], [3.71, 5.02, 10.93], [1.85, 4.01, 11.64], [-7.41, 8.8, 12.86], [-5.56, 7.82, 13.57], [3.71, 5.7, 13.71], [1.85, 3.58, 13.86], [-5.56, 9.83, 14.56], [-5.56, 7.38, 15.74], [3.71, 6.4, 16.44], [1.85, 4.28, 16.59], [-5.56, 9.38, 16.73], [-7.41, 8.4, 17.44], [3.71, 5.95, 18.61], [1.85, 4.97, 19.32], [-5.56, 10.08, 19.46], [-7.41, 7.96, 19.61], [1.85, 6.98, 20.31], [1.84, 4.53, 21.53], [-5.56, 10.75, 22.24], [-7.42, 8.62, 22.41], [1.83, 6.53, 22.59], [3.71, 5.54, 23.29], [-5.61, 10.23, 24.38], [-7.41, 9.3, 25.2], [0.02, 0.03, 25.53], [3.64, 5.06, 25.51], [1.84, 3.99, 26.2], [-1.85, 4.56, 6.99], [-0.0, 3.55, 7.63], [3.71, 8.55, 7.61], [-1.85, 6.49, 8.02], [0.0, 5.51, 8.77], [0.0, 3.02, 9.83], [-1.85, 2.02, 10.57], [-1.85, 7.15, 10.77], [0.0, 5.02, 10.93], [-1.85, 4.01, 11.64], [-1.85, 1.58, 12.86], [0.0, 0.59, 13.57], [-0.0, 5.7, 13.71], [-1.85, 3.58, 13.86], [0.0, 2.6, 14.56], [-0.0, 0.15, 15.74], [0.0, 6.4, 16.44], [-1.85, 4.28, 16.59], [-0.0, 2.16, 16.73], [3.71, 8.4, 17.44], [-0.0, 5.95, 18.61], [-1.85, 4.97, 19.32], [-0.0, 2.85, 19.46], [3.71, 7.96, 19.61], [-1.85, 6.98, 20.31], [-1.86, 4.53, 21.54], [-0.01, 3.53, 22.27], [3.7, 8.64, 22.41], [-1.83, 6.53, 22.61], [-0.01, 5.51, 23.36], [-0.02, 3.04, 24.44], [-1.87, 2.07, 25.15], [1.85, 7.19, 25.34], [-0.01, 4.99, 25.64], [-1.89, 3.98, 26.22], [-1.35, 2.65, 46.77], [1.77, 9.93, 45.85], [-0.99, 6.35, 45.68], [-0.32, 4.02, 44.85], [2.36, 7.49, 44.25], [-2.95, 3.78, 43.81], [-0.29, 7.25, 43.41], [0.39, 4.93, 42.54], [3.14, 8.5, 42.11], [0.66, 8.49, 41.35], [-2.12, 4.88, 40.14], [0.34, 4.86, 39.35], [3.21, 8.59, 38.96], [-3.03, 3.68, 38.03], [-0.2, 7.37, 37.62], [-0.42, 3.88, 37.17], [2.4, 7.57, 36.77], [1.72, 9.89, 35.85], [-0.98, 6.39, 35.45], [1.49, 6.37, 34.66], [-1.29, 2.76, 33.46], [1.65, 9.93, 32.58], [-1.03, 6.35, 32.3], [-0.42, 4.06, 31.42], [2.19, 7.54, 31.01], [-2.89, 3.73, 30.52], [-0.32, 7.38, 30.06], [0.15, 5.01, 29.02], [3.2, 8.67, 29.12], [0.7, 8.73, 28.05], [-7.53, 7.47, 46.77], [4.86, 7.52, 45.85], [2.1, 3.94, 45.68], [-6.49, 8.84, 44.85], [-3.82, 12.31, 44.25], [0.13, 1.37, 43.81], [2.8, 4.84, 43.41], [-5.79, 9.75, 42.54], [-3.04, 13.31, 42.11], [3.74, 6.08, 41.35], [0.97, 2.47, 40.14], [-5.83, 9.68, 39.35], [-2.97, 13.41, 38.96], [0.05, 1.27, 38.03], [2.88, 4.96, 37.62], [-6.6, 8.69, 37.17], [-3.78, 12.39, 36.77], [4.81, 7.48, 35.85], [2.11, 3.98, 35.45], [-4.69, 11.19, 34.66], [-7.46, 7.58, 33.46], [4.89, 7.62, 32.94], [2.04, 3.92, 32.04], [-6.53, 8.77, 31.37], [-3.79, 12.19, 31.08], [0.01, 1.24, 30.54], [2.53, 4.58, 29.65], [-5.8, 9.58, 29.01], [-3.04, 13.44, 29.13], [3.8, 6.15, 28.23], [-4.44, 5.06, 46.77], [-1.32, 12.34, 45.85], [-4.07, 8.75, 45.68], [-3.41, 6.43, 44.85], [-0.73, 9.9, 44.25], [-6.04, 6.18, 43.81], [-3.38, 9.65, 43.41], [-2.7, 7.34, 42.54], [0.05, 10.9, 42.11], [-2.43, 10.9, 41.35], [-5.21, 7.28, 40.14], [-2.74, 7.27, 39.35], [0.12, 11.0, 38.96], [-6.12, 6.09, 38.03], [-3.29, 9.78, 37.62], [-3.51, 6.28, 37.17], [-0.69, 9.98, 36.77], [-1.37, 12.3, 35.85], [-4.07, 8.79, 35.45], [-1.6, 8.78, 34.66], [-4.38, 5.17, 33.46], [-1.32, 12.31, 32.63], [-4.16, 8.78, 32.32], [-3.45, 6.48, 31.49], [-0.63, 10.0, 31.04], [-6.1, 6.24, 30.56], [-3.41, 9.72, 30.08], [-2.75, 7.38, 29.22], [0.14, 11.09, 28.64], [-2.26, 10.94, 28.17]], "relaxed_positions_A": [[-3.71, 11.79, 6.99], [-1.85, 10.77, 7.63], [-3.7, 8.55, 7.61], [-3.71, 13.71, 8.02], [-1.85, 12.74, 8.77], [-1.85, 10.24, 9.83], [-3.71, 9.24, 10.57], [-3.71, 14.37, 10.77], [-1.85, 12.25, 10.93], [-3.7, 11.24, 11.64], [-3.71, 8.8, 12.86], [-1.85, 7.82, 13.57], [-1.85, 12.93, 13.71], [-3.71, 10.81, 13.86], [-1.85, 9.83, 14.56], [-1.85, 7.38, 15.74], [-7.41, 6.4, 16.44], [-3.71, 11.5, 16.59], [-1.85, 9.38, 16.73], [-3.71, 8.4, 17.44], [-7.41, 5.95, 18.61], [-3.71, 12.2, 19.32], [-1.85, 10.08, 19.46], [-3.71, 7.96, 19.61], [-3.71, 14.2, 20.31], [-3.68, 11.76, 21.49], [-1.83, 10.77, 22.19], [-3.69, 8.66, 22.34], [-3.7, 13.75, 22.5], [-1.84, 12.77, 23.22], [-1.74, 10.29, 24.34], [-3.71, 9.35, 24.94], [-5.54, 7.22, 25.39], [-1.88, 12.25, 25.34], [-3.76, 11.35, 25.65], [-5.56, 4.56, 6.99], [-3.71, 3.55, 7.63], [0.0, 8.55, 7.61], [-5.56, 6.49, 8.02], [-3.71, 5.51, 8.77], [-3.7, 3.02, 9.83], [0.0, 9.24, 10.57], [-5.56, 7.15, 10.77], [-3.7, 5.02, 10.93], [0.0, 11.24, 11.64], [0.0, 8.8, 12.86], [1.85, 7.82, 13.57], [-3.71, 5.7, 13.71], [0.0, 10.81, 13.86], [1.85, 9.83, 14.56], [1.85, 7.38, 15.74], [-3.71, 6.4, 16.44], [0.0, 11.5, 16.59], [1.85, 9.38, 16.73], [0.0, 8.4, 17.44], [-3.71, 5.95, 18.61], [-5.56, 4.97, 19.32], [1.85, 10.08, 19.46], [0.0, 7.96, 19.61], [-5.56, 6.98, 20.31], [-5.56, 4.54, 21.49], [-3.71, 3.55, 22.17], [0.0, 8.64, 22.34], [-5.56, 6.54, 22.51], [-3.7, 5.55, 23.21], [-3.76, 3.08, 24.3], [0.04, 9.26, 25.05], [-1.85, 7.23, 25.33], [-3.64, 5.06, 25.33], [0.09, 11.28, 26.19], [1.85, 4.56, 6.99], [-5.56, 10.77, 7.63], [-7.41, 8.55, 7.61], [1.85, 6.49, 8.02], [3.71, 5.51, 8.77], [-5.56, 10.24, 9.83], [-7.41, 9.24, 10.57], [1.85, 7.15, 10.77], [3.71, 5.02, 10.93], [1.85, 4.01, 11.64], [-7.41, 8.8, 12.86], [-5.56, 7.82, 13.57], [3.71, 5.7, 13.71], [1.85, 3.58, 13.86], [-5.56, 9.83, 14.56], [-5.56, 7.38, 15.74], [3.71, 6.4, 16.44], [1.85, 4.28, 16.59], [-5.56, 9.38, 16.73], [-7.41, 8.4, 17.44], [3.71, 5.95, 18.61], [1.85, 4.97, 19.32], [-5.56, 10.08, 19.46], [-7.41, 7.96, 19.61], [1.85, 6.98, 20.31], [1.84, 4.53, 21.48], [-5.56, 10.78, 22.16], [-7.42, 8.63, 22.32], [1.84, 6.52, 22.51], [3.71, 5.55, 23.17], [-5.61, 10.24, 24.24], [-7.42, 9.33, 24.99], [0.02, 0.07, 25.4], [3.63, 5.04, 25.32], [1.83, 4.02, 25.95], [-1.85, 4.56, 6.99], [-0.0, 3.55, 7.63], [3.71, 8.55, 7.61], [-1.85, 6.49, 8.02], [0.0, 5.51, 8.77], [0.0, 3.02, 9.83], [-1.85, 2.02, 10.57], [-1.85, 7.15, 10.77], [0.0, 5.02, 10.93], [-1.85, 4.01, 11.64], [-1.85, 1.58, 12.86], [0.0, 0.59, 13.57], [0.0, 5.7, 13.71], [-1.85, 3.58, 13.86], [0.0, 2.6, 14.56], [0.0, 0.15, 15.74], [0.0, 6.4, 16.44], [-1.85, 4.28, 16.59], [0.0, 2.16, 16.73], [3.71, 8.4, 17.44], [0.0, 5.95, 18.61], [-1.85, 4.97, 19.32], [0.0, 2.85, 19.46], [3.71, 7.96, 19.61], [-1.85, 6.98, 20.31], [-1.86, 4.53, 21.49], [-0.0, 3.55, 22.17], [3.7, 8.65, 22.32], [-1.83, 6.52, 22.52], [-0.01, 5.52, 23.23], [-0.02, 3.05, 24.28], [-1.86, 2.11, 24.95], [1.87, 7.21, 25.22], [-0.01, 4.98, 25.4], [-1.88, 4.01, 25.96], [-1.37, 2.67, 46.67], [1.74, 9.95, 45.75], [-1.01, 6.36, 45.58], [-0.34, 4.04, 44.75], [2.34, 7.51, 44.15], [-2.98, 3.79, 43.71], [-0.32, 7.26, 43.31], [0.36, 4.95, 42.44], [3.12, 8.51, 42.01], [0.63, 8.51, 41.25], [-2.14, 4.89, 40.04], [0.32, 4.88, 39.25], [3.18, 8.61, 38.86], [-3.06, 3.7, 37.93], [-0.23, 7.39, 37.52], [-0.45, 3.89, 37.07], [2.38, 7.59, 36.67], [1.7, 9.91, 35.74], [-1.0, 6.4, 35.34], [1.47, 6.39, 34.56], [-1.31, 2.78, 33.36], [1.65, 9.99, 32.5], [-1.05, 6.35, 32.18], [-0.44, 4.05, 31.28], [2.17, 7.52, 30.84], [-2.93, 3.74, 30.4], [-0.34, 7.37, 29.92], [0.17, 5.0, 28.92], [3.14, 8.68, 28.95], [0.63, 8.74, 27.88], [-7.55, 7.48, 46.67], [4.83, 7.54, 45.75], [2.08, 3.96, 45.58], [-6.52, 8.86, 44.75], [-3.84, 12.33, 44.15], [0.11, 1.38, 43.71], [2.77, 4.86, 43.31], [-5.81, 9.77, 42.44], [-3.06, 13.33, 42.01], [3.72, 6.1, 41.25], [0.94, 2.49, 40.04], [-5.86, 9.7, 39.25], [-2.99, 13.43, 38.86], [0.03, 1.29, 37.93], [2.86, 4.98, 37.52], [-6.62, 8.71, 37.07], [-3.8, 12.41, 36.67], [4.78, 7.5, 35.74], [2.09, 4.0, 35.34], [-4.71, 11.21, 34.56], [-7.49, 7.6, 33.36], [4.89, 7.65, 32.77], [2.01, 3.94, 31.98], [-6.52, 8.79, 31.28], [-3.8, 12.25, 30.94], [-0.02, 1.3, 30.43], [2.56, 4.65, 29.61], [-5.76, 9.63, 28.98], [-3.08, 13.46, 28.94], [3.79, 6.13, 28.04], [-4.46, 5.08, 46.67], [-1.34, 12.36, 45.75], [-4.1, 8.77, 45.58], [-3.43, 6.45, 44.75], [-0.75, 9.92, 44.15], [-6.06, 6.2, 43.71], [-3.4, 9.67, 43.31], [-2.72, 7.36, 42.44], [0.03, 10.92, 42.01], [-2.45, 10.92, 41.25], [-5.23, 7.3, 40.04], [-2.77, 7.29, 39.25], [0.1, 11.02, 38.86], [-6.14, 6.11, 37.93], [-3.32, 9.8, 37.52], [-3.53, 6.3, 37.07], [-0.71, 10.0, 36.67], [-1.39, 12.31, 35.74], [-4.09, 8.81, 35.34], [-1.62, 8.8, 34.56], [-4.4, 5.19, 33.36], [-1.34, 12.31, 32.45], [-4.15, 8.79, 32.25], [-3.48, 6.49, 31.36], [-0.68, 10.04, 30.88], [-6.08, 6.28, 30.44], [-3.34, 9.76, 30.03], [-2.75, 7.42, 29.11], [0.11, 11.13, 28.37], [-2.31, 11.01, 27.99]], "largest_force_eV_per_A": 0.07}, "run_times": ["structure search with the learned potential PET-MAD and D3 (230 atoms): 471 s on 16 vCPUs (AMD EPYC).", "r²SCAN+rVV10 potentials and edges of a bulk crystal in our DFT code, 2 runs (5 to 20 atoms): 7 to 8 s each on 16 vCPUs (Intel Xeon).", "HSE06 band edges of a bulk crystal in our DFT code (5 atoms): 21 s on 16 vCPUs (AMD EPYC).", "HSE06 band edges of a bulk crystal in our DFT code (20 atoms): 15 s on 16 vCPUs (AMD EPYC).", "r²SCAN+rVV10 relaxation of a slab in our DFT code, 3 runs (90 to 230 atoms): 123 to 1,379 s each on 16 vCPUs (AMD EPYC).", "r²SCAN+rVV10 single point of a slab in our DFT code, 3 runs (90 to 230 atoms): 29 to 248 s each on 16 vCPUs (AMD EPYC)."]}